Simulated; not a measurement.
{"subject": "Segregation of Ti to the (10-12)[1-210] symmetric tilt boundary of Ru (hcp)", "series": ["Guests at the (10-12)[1-210] symmetric tilt boundary of Ru (hcp), in which the guest changes", "Ti at the grain boundaries of Ru (hcp), in which the boundary changes", "Ti at the (10-12)[1-210] symmetric tilt boundary of hcp metals, in which the host changes"], "method": "Plane-wave PAW r²SCAN, at a cutoff of 450 eV, with no spin–orbit coupling, zero-point energy or entropy. The periodic cell has 128 sites and one guest for every 0.69 nm² of the boundary, 8.3 Å from its images. Its size is fixed, and its second boundary, whose atoms are held, is 12.7 Å away. The learned potential PET-MAD proposed forms at the boundary from 21 starts. r²SCAN relaxed 6 of those forms, mostly the likeliest to be lowest. The perfect crystal, in a cell of 96 sites, was searched likewise. The starts had the guest both on sites and in holes, and an atom that it replaces goes to the perfect crystal. A guest beside a vacancy wasn't tried, and a large one may lie lower there. Relaxations ran to 0.015 eV/Å, looser than the program's default, on 6 k-points with a Gaussian smearing of 0.25 eV. Each energy is a single point on 36 k-points, at a smearing of 0.15 eV, with a search for lower electronic states, extrapolated to no smearing. In those the program solves a few k-points and interpolates to the rest, which isn't its default, and the search's trials take a coarser mesh. The other cells' meshes are about as dense. The other methods are such single points on r²SCAN's lowest structures, scaled to their own volume of Ru: PBEsol (360 eV, lengths × 0.9954) and RPBE (360 eV, lengths × 1.0116). Neighbours are an element's atoms up to 1.25 times as far as its nearest. A segregation energy is a form's energy less that of the guest's lowest form in the perfect crystal, so a negative one means that the boundary binds it. Whether the guest would dissolve or precipitate isn't tested.", "known_errors": "In our tests on 14 cases in metals, twice the area moved the lowest segregation energy by 0.04 eV on average (6% of the mean size, and at most 0.20 eV), and the change in the work of separation by 0.05 eV on average (5% of the mean size, and at most 0.39 eV). Harder searches on other potentials found a form over 0.05 eV lower, in the bulk or at the boundary, in none of 40 random cases, and on the faces in 1 of 40.", "lab_check": "This sort missed its lab check, of segregation energies in metals. Differences between guests' enthalpies in one metal were off by 0.43 eV, or 139% of their measured size. The median of three of our higher-energy boundaries stood for a polycrystal. Ours is the lowest site's energy at 0 K, while a measurement is made hot, and averages over many sites.", "clean_boundary": {"method": "r²SCAN", "crystal": "hcp", "disorientation_deg": 84.59, "energy_J_m2": 0.97, "excess_volume_A": 0.09, "work_of_separation_J_m2": 5.69, "roomiest_hole_radius_A": 1.89, "roomiest_hole_radius_in_the_bulk_A": 1.89, "repeat_in_coincidence_cells": 1, "found_by": "A search of 2,447 trials on interatomic potentials, ranked by the learned PET-MAD, varied the grains' slide, the boundary's number of atoms and its repeat, at the crystal's composition. r²SCAN relaxed the lowest candidates, and this is the lowest of those that ended soundly, or the simplest that ties with it."}, "in_the_perfect_crystal": [{"form": "in place of Ru", "r²SCAN": {"site_without_the_guest": {"neighbours": "12 Ru at a mean 2.67 Å", "Voronoi_volume_A3": 13.5}, "guest_to_neighbours_A": {"Ru": [2.66, 2.66, 2.66, 2.66, 2.66, 2.66, 2.72, 2.73, 2.73, 2.73, 2.73, 2.73]}, "guest_Voronoi_volume_A3": 13.8, "largest_move_of_the_host_A": 0.02, "guest_Bader_charge_e": 1.45}}], "at_the_boundary": [{"form": "in place of Ru, on the plane (the roomiest site)", "such_places_per_nm2": 5.84, "r²SCAN": {"site_without_the_guest": {"neighbours": "13 Ru at a mean 2.79 Å", "Voronoi_volume_A3": 14.8}, "guest_to_neighbours_A": {"Ru": [2.57, 2.68, 2.68, 2.74, 2.74, 2.74, 2.74, 2.92, 2.92, 2.92, 2.92, 2.95, 2.96]}, "guest_Voronoi_volume_A3": 15.1, "largest_move_of_the_host_A": 0.06, "guest_Bader_charge_e": 1.47, "segregation_energy_eV": -0.38}}, {"form": "in place of Ru, 1.3 Å from the plane", "such_places_per_nm2": 11.68, "r²SCAN": {"site_without_the_guest": {"neighbours": "12 Ru at a mean 2.68 Å", "Voronoi_volume_A3": 13.6}, "guest_to_neighbours_A": {"Ru": [2.61, 2.61, 2.67, 2.68, 2.68, 2.69, 2.69, 2.73, 2.73, 2.74, 2.74, 2.9]}, "guest_Voronoi_volume_A3": 14.0, "largest_move_of_the_host_A": 0.08, "guest_Bader_charge_e": 1.44, "segregation_energy_eV": -0.25}}, {"form": "in place of Ru, on the plane (the tightest site)", "such_places_per_nm2": 5.84, "r²SCAN": {"site_without_the_guest": {"neighbours": "11 Ru at a mean 2.61 Å", "Voronoi_volume_A3": 12.9}, "guest_to_neighbours_A": {"Ru": [2.53, 2.53, 2.53, 2.53, 2.62, 2.64, 2.64, 2.64, 2.64, 2.77, 2.77]}, "guest_Voronoi_volume_A3": 13.1, "largest_move_of_the_host_A": 0.07, "guest_Bader_charge_e": 1.4, "segregation_energy_eV": -0.23}}, {"form": "in place of Ru, 1.9 Å from the plane", "such_places_per_nm2": 11.68, "r²SCAN": {"site_without_the_guest": {"neighbours": "12 Ru at a mean 2.69 Å", "Voronoi_volume_A3": 13.6}, "guest_to_neighbours_A": {"Ru": [2.53, 2.53, 2.58, 2.59, 2.62, 2.73, 2.73, 2.74, 2.74, 2.9, 2.91, 2.91]}, "guest_Voronoi_volume_A3": 13.9, "largest_move_of_the_host_A": 0.05, "guest_Bader_charge_e": 1.43, "segregation_energy_eV": -0.17}}, {"form": "in place of Ru, 2.9 Å from the plane", "such_places_per_nm2": 11.68, "r²SCAN": {"site_without_the_guest": {"neighbours": "12 Ru at a mean 2.68 Å", "Voronoi_volume_A3": 13.6}, "guest_to_neighbours_A": {"Ru": [2.6, 2.6, 2.64, 2.65, 2.66, 2.67, 2.67, 2.73, 2.73, 2.77, 2.77, 2.96]}, "guest_Voronoi_volume_A3": 13.9, "largest_move_of_the_host_A": 0.05, "guest_Bader_charge_e": 1.44, "segregation_energy_eV": -0.16}}, {"form": "in place of Ru, 3.4 Å from the plane", "such_places_per_nm2": 11.68, "r²SCAN": {"site_without_the_guest": {"neighbours": "12 Ru at a mean 2.68 Å", "Voronoi_volume_A3": 13.6}, "guest_to_neighbours_A": {"Ru": [2.64, 2.67, 2.67, 2.68, 2.68, 2.69, 2.72, 2.72, 2.73, 2.73, 2.75, 2.75]}, "guest_Voronoi_volume_A3": 13.9, "largest_move_of_the_host_A": 0.05, "guest_Bader_charge_e": 1.46, "segregation_energy_eV": -0.15}}], "lowest_form": {"segregation_energy_eV": {"r²SCAN": -0.38, "PBEsol": -0.41, "RPBE": -0.37}, "agreement": "The methods agree on the sign. In r²SCAN, PBEsol and RPBE the boundary binds the guest. They span 0.04 eV, or 10% of the largest."}, "cohesion": {"method": "The cell is parted at the weakest cut that was found for the clean boundary (others may be as weak) by 13 Å of vacuum, with a dipole correction, and relaxed. The change in the work of separation is the guest's energy on the faces less that in its lowest form at the boundary (Rice and Wang's measure), so a positive one strengthens it and a negative one embrittles it. This is ideal brittle parting, with no plasticity, and it matters only as far as the guest gathers there. r²SCAN relaxed 5 of the potential's forms on the faces.", "lab_check": "This sort passed its lab check, of the sign of a guest's effect on cohesion in metals. Most of those measurements are loose, and the size of the change is unchecked.", "with_the_guest_in_its_lowest_form_on_or_just_under_either_face": {"form": "added, 0.4 Å beyond the outermost plane of a face", "r²SCAN": {"guest_to_neighbours_A": {"Ru": [2.44, 2.45, 2.6, 2.61, 2.65]}, "largest_move_of_the_host_A": 0.08, "guest_Bader_charge_e": 1.25, "change_in_work_function_eV": -0.47, "segregation_energy_eV": -0.55}, "change_in_work_of_separation_eV_per_guest": {"r²SCAN": -0.17, "PBEsol": -0.26, "RPBE": -0.06}, "at_this_coverage": {"r²SCAN": {"J_m2": -0.04, "percent_of_the_clean_work": -0.7}}, "agreement": "The methods agree on the sign. In r²SCAN, PBEsol and RPBE it lowers the work of separation of the boundary. They span 0.20 eV, or 77% of the largest."}, "with_the_guest_left_where_that_cut_finds_it": {"form": "in place of Ru, 1.3 Å beneath the outermost plane of a face, though open to the vacuum", "r²SCAN": {"site_without_the_guest": {"neighbours": "10 Ru at a mean 2.66 Å", "Voronoi_volume_A3": 17.3}, "guest_to_neighbours_A": {"Ru": [2.59, 2.6, 2.64, 2.72, 2.73, 2.75, 2.76, 2.77, 2.78, 2.8]}, "largest_move_of_the_host_A": 0.07, "guest_Bader_charge_e": 1.43, "change_in_work_function_eV": -0.06, "segregation_energy_eV": -0.45}, "change_in_work_of_separation_eV_per_guest": {"r²SCAN": -0.07, "PBEsol": -0.07, "RPBE": -0.04}, "at_this_coverage": {"r²SCAN": {"J_m2": -0.02, "percent_of_the_clean_work": -0.3}}, "agreement": "In r²SCAN and PBEsol it lowers the work of this parting, which isn't the easiest. In RPBE the value is within 0.05 eV of zero. They span 0.03 eV, or 43% of the largest."}}, "structure": {"about": "The lowest form at the boundary, relaxed in r²SCAN, in Å, from the guest outwards. The boundary is normal to z.", "cell": [[5.408, 6.333, 0.0], [-5.408, 6.333, 0.0], [0.0, 0.0, 25.388]], "atoms": "Ti 0.00 0.00 0.00; Ru 0.00 -2.57 0.00; Ru 2.68 0.01 0.00; Ru -2.68 0.01 0.00; Ru 1.36 1.96 1.35; Ru 1.36 1.96 -1.35; Ru -1.37 1.96 1.35; Ru -1.37 1.96 -1.35; Ru 1.35 -1.69 -1.96; Ru 1.35 -1.69 1.96; Ru -1.36 -1.68 1.96; Ru -1.36 -1.69 -1.96; Ru 0.00 0.31 -2.94; Ru 0.00 0.31 2.94; Ru 2.69 -2.57 0.00; Ru -2.70 -2.57 0.00; Ru 0.00 3.76 0.00; Ru 2.69 0.31 -2.92; Ru 2.69 0.31 2.92; Ru -2.70 0.31 -2.92; Ru -2.70 0.31 2.92; Ru 0.00 2.88 -3.44; Ru 0.00 2.88 3.44; Ru 1.36 -4.43 -1.31; Ru -1.36 -4.43 -1.31; Ru 1.36 -4.43 1.31; Ru -1.36 -4.43 1.31; Ru 0.00 -3.44 3.44; Ru 0.00 -3.45 -3.44; Ru 1.35 -1.45 -4.54; Ru 1.35 -1.45 4.54; Ru -1.35 -1.45 -4.54; Ru -1.35 -1.45 4.54; Ru 1.35 4.66 -1.95; Ru -1.36 4.66 -1.95; Ru 1.35 4.66 1.95; Ru -1.36 4.66 1.95; Ru 2.70 2.89 -3.45; Ru 2.70 2.89 3.45; Ru -2.71 2.89 -3.45; Ru -2.71 2.89 3.45; Ru 1.35 1.15 -5.04; Ru 1.35 1.15 5.04; Ru -1.36 1.15 -5.04; Ru -1.36 1.15 5.04; Ru 4.05 -1.45 -4.53; Ru 4.05 -1.45 4.53; Ru -4.06 -1.45 -4.53; Ru -4.06 -1.45 4.53; Ru 0.00 -6.32 0.00; Ru 4.05 1.14 -5.02; Ru 4.05 1.14 5.03; Ru -4.06 1.14 -5.02; Ru -4.06 1.14 5.03; Ru -0.01 -0.58 -6.62; Ru -0.01 -0.58 6.62; Ru 0.00 -6.03 -2.91; Ru 0.00 -6.03 2.92; Ru 0.00 3.15 -6.07; Ru 0.00 3.15 6.08; Ru 0.00 -3.18 -6.07; Ru 0.00 -3.18 6.08; Ru 2.70 -0.58 -6.62; Ru 2.70 -0.58 6.62; Ru -2.71 -0.58 -6.62; Ru -2.71 -0.58 6.62; Ru 2.70 3.15 -6.07; Ru 2.70 3.15 6.08; Ru -2.71 3.15 -6.07; Ru -2.71 3.15 6.08; Ru 1.35 1.43 -7.67; Ru 1.35 1.43 7.67; Ru -1.36 1.43 -7.67; Ru -1.36 1.43 7.67; Ru 1.35 -2.31 -8.16; Ru 1.35 -2.31 8.16; Ru -1.36 -2.31 -8.16; Ru -1.36 -2.31 8.16; Ru 0.00 5.75 -6.62; Ru 0.00 5.75 6.62; Ru 4.05 1.43 -7.67; Ru 4.05 1.43 7.67; Ru -4.06 1.43 -7.67; Ru -4.06 1.43 7.67; Ru 1.35 4.02 -8.16; Ru 1.35 4.03 8.17; Ru -1.36 4.03 -8.16; Ru -1.36 4.03 8.17; Ru -0.01 -0.32 -9.25; Ru -0.01 -0.32 9.25; Ru 2.70 -0.32 -9.25; Ru 2.70 -0.32 9.25; Ru -2.71 -0.32 -9.25; Ru -2.71 -0.32 9.25; Ru -0.01 2.26 9.78; Ru -0.01 2.26 -9.78; Ru 2.70 2.26 -9.77; Ru 2.70 2.26 9.77; Ru -2.71 2.26 9.78; Ru -2.71 2.26 -9.78; Ru -0.01 -4.07 9.77; Ru -0.01 -4.07 -9.77; Ru 1.35 -2.07 -10.74; Ru -1.36 -2.07 -10.74; Ru 1.35 -2.07 10.74; Ru -1.36 -2.07 10.74; Ru -0.01 6.02 -9.25; Ru -0.01 6.02 9.25; Ru 1.35 0.66 -11.38; Ru -1.36 0.66 -11.38; Ru 1.35 0.66 11.39; Ru -1.36 0.66 11.39; Ru 1.35 4.26 -10.74; Ru -1.36 4.26 -10.74; Ru 1.35 4.26 10.74; Ru -1.36 4.26 10.74; Ru 4.05 0.66 -11.38; Ru 4.05 0.66 11.39; Ru -4.06 0.66 -11.38; Ru -4.06 0.66 11.39; Ru -0.01 -1.19 -12.69; Ru -0.01 2.55 -12.69; Ru 2.70 -1.19 -12.69; Ru -2.71 -1.19 -12.69; Ru 2.70 2.55 -12.69; Ru -2.71 2.55 -12.69; Ru -0.01 -3.78 -12.69; Ru -0.01 5.14 -12.69"}, "run_times": ["relaxations with the learned potential PET-MAD, which propose the guest's sites, 3 runs (96 to 128 atoms): 136 to 248 s each on 16 vCPUs (AMD EPYC).", "r²SCAN relaxation, 13 runs (96 to 128 atoms): 79 to 619 s each on 8 vCPUs (AMD EPYC).", "r²SCAN single point, with a search for lower electronic states, in the DFT code, 2 runs (96 atoms): 659 to 1,084 s each on 8 vCPUs (AMD EPYC).", "PBEsol stresses of the perfect crystal, for its lattice, in the DFT code (2 atoms): 13 s on 16 vCPUs (AMD EPYC).", "PBEsol single point, with a search for lower electronic states, in the DFT code, 2 runs (96 atoms): 295 to 542 s each on 8 vCPUs (AMD EPYC).", "RPBE stresses of the perfect crystal, for its lattice, in the DFT code (2 atoms): 13 s on 16 vCPUs (AMD EPYC).", "RPBE single point, with a search for lower electronic states, in the DFT code, 2 runs (96 atoms): 255 to 546 s each on 8 vCPUs (AMD EPYC).", "r²SCAN single point, with a search for lower electronic states, in the DFT code (128 atoms): 493 s on 16 vCPUs (AMD EPYC).", "r²SCAN single point, with a search for lower electronic states, in the DFT code, 9 runs (128 to 129 atoms): 40 to 66 s each on one H200.", "r²SCAN single point, with a search for lower electronic states, in the DFT code (128 atoms): 42 s on one H100.", "PBEsol single point, with a search for lower electronic states, in the DFT code, 5 runs (128 to 129 atoms): 20 to 31 s each on one H200.", "RPBE single point, with a search for lower electronic states, in the DFT code, 5 runs (128 to 129 atoms): 20 to 38 s each on one H200.", "r²SCAN relaxation, 5 runs (128 to 129 atoms): 14 to 17 s each on one H200.", "r²SCAN relaxation (128 atoms): 19 s on one H100."]}